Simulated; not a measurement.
{"formula": "Ag3Mg2(PO4)3", "space_group": "C2/c", "property": "band gap", "method": {"name": "HSE06, without phonons or spin–orbit coupling", "program": "dft", "known_error": "We have no test on such magnets, and in our tests on 44 magnetic insulators of 3d metals HSE06 missed the measured gap by 0.7 eV on average."}, "notes": ["Coordinates of k are in the reciprocal axes of the conventional cell.", "The remaining notes are on the crystal's structure and ground state.", "r²SCAN can choose the wrong magnetic order, or give one to a crystal that really has none."], "structure": {"cell": {"a": 12.396, "b": 12.598, "c": 6.468, "beta": 115.87}, "sites": [["Ag", "4a", 0, 0, 0], ["Ag", "4e", 0, 0.2661, 0.25], ["Ag", "4e", 0, 0.5132, 0.25], ["Mg", "8f", 0.2257, 0.3408, 0.1382], ["P", "4e", 0, 0.7874, 0.25], ["P", "8f", 0.2401, 0.395, 0.6426], ["O", "8f", 0.0502, 0.2858, 0.964], ["O", "8f", 0.0932, 0.1388, 0.7264], ["O", "8f", 0.1243, 0.0888, 0.2911], ["O", "8f", 0.1752, 0.4976, 0.1134], ["O", "8f", 0.1855, 0.3374, 0.4093], ["O", "8f", 0.2256, 0.3255, 0.8232]], "relaxed_in": "r²SCAN", "starting_structure": "a guess, made by putting other elements into another crystal's structure, and relaxing or resizing it with learned potentials"}, "values": {"band_gap_eV": 1.11, "gap_type": "direct", "valence_top_at": "zone-boundary point k = (0.5, 0.5, 0)", "conduction_bottom_at": "zone-boundary point k = (0.5, 0.5, 0)", "least_direct_gap_eV": 1.11, "sizes_of_the_largest_moments_within_atomic_spheres_μB": {"Ag": 0.52, "O": 0.1}}, "ground_state": {"method": "r²SCAN", "program": "dft", "energy_above_hull_meV_per_atom": 3, "band_gap_eV": 0.06, "magnetic_order": "ferrimagnetic"}, "notes_on_the_results": {"notes": ["Both edges belong to the spin of the positive moments.", "The valence bands are as high at a point near k = (0.52, 0, 0.06), to within 0.01 eV.", "The conduction bands are as low at the zone-boundary point k = (0, 1, 0), to within 0.01 eV.", "The remaining notes are on the crystal's structure and ground state.", "Its opposed Ag moments are equal, as in an antiferromagnet, and it counts as ferrimagnetic only because no symmetry relates their sites."]}, "run_times": {"this_property": ["HSE06 single point with band energies, 2 runs (40 atoms, 18 k-points, bands at 8 k-points, spin-polarised): 98 s to 1.7 min each on 16 vCPUs (AMD EPYC)."]}}